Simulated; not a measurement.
{"formula": "Ba3BAsS7", "space_group": "Pnma", "property": "band gap", "method": {"name": "HSE06, without phonons or spin–orbit coupling, but for the values that name the coupling", "program": "dft", "known_error": "In our tests on 150 semiconductors to which it gave 1 to 4 eV, HSE06 missed the measured gap by 0.3 eV on average, and was up to about 1 eV too narrow in ionic ones."}, "notes": ["HSE06's band edges were sought on its k-mesh, at points where the ground state's bands lie at or near their edges, and where its own levels pointed to a narrower gap. So a place that symmetry doesn't fix is usually taken from those bands, and is only rough.", "Coordinates of k are in the reciprocal axes of the conventional cell."], "structure": {"cell": {"a": 8.868, "b": 6.652, "c": 21.18}, "sites": [["Ba", "4c", 0.009, 0.25, 0.103], ["Ba", "4c", 0.4085, 0.25, 0.7757], ["Ba", "4c", 0.4882, 0.25, 0.0761], ["B", "4c", 0.2629, 0.25, 0.2279], ["As", "4c", 0.2352, 0.25, 0.9425], ["S", "4c", 0.0807, 0.25, 0.8638], ["S", "4c", 0.2094, 0.25, 0.3113], ["S", "4c", 0.4734, 0.25, 0.9186], ["S", "8d", 0.2103, 0.5136, 0.0007], ["S", "8d", 0.2178, 0.5178, 0.6834]], "relaxed_in": "r²SCAN+rVV10", "starting_structure": "a guess, made by putting other elements into another crystal's structure, and relaxing or resizing it with learned potentials"}, "values": {"band_gap_eV": 2.52, "gap_type": "direct", "valence_top_at": "near k = (0.25, 0, 0)", "conduction_bottom_at": "near k = (0.25, 0, 0)", "least_direct_gap_eV": 2.52, "band_gap_with_spin_orbit_eV": 2.52}, "ground_state": {"method": "r²SCAN+rVV10", "program": "dft", "energy_above_hull_meV_per_atom": 2, "band_gap_eV": 1.76, "magnetic_order": "none"}, "notes_on_the_results": {"notes": ["Spin–orbit coupling doesn't change the gap in r²SCAN on this structure, and so is taken not to change HSE06's."]}, "run_times": {"this_property": ["HSE06 single point with band energies (48 atoms, 6 k-points, bands at 8 k-points): 61 s on 32 vCPUs (AMD EPYC).", "r²SCAN single point (48 atoms, 8 k-points): 29 s on 4 vCPUs (AMD EPYC).", "r²SCAN single point (48 atoms, 40 k-points): 20 s on 16 vCPUs (AMD EPYC).", "r²SCAN single point with band energies, 2 runs (48 atoms, 8 k-points): 24 s (bands at 19 k-points) and 32 s (bands at 34 k-points) on 16 vCPUs (AMD EPYC).", "r²SCAN+SOC single point with band energies (48 atoms, 8 k-points, with a search for the band edges over many further k-points): 72 s on 16 vCPUs (AMD EPYC).", "Together these used 74 vCPU-minutes.", "Of these, the runs added for a study of the band edges with spin–orbit coupling (methods run: r²SCAN, r²SCAN+SOC) used 41 vCPU-minutes.", "A calculation may also rest on runs that weren't added for it."]}}